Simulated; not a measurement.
{"series": "The size of Mn on a site of Si in crystals with a gap, at the charge +1", "what_changes": "the host", "about": "These values are gathered from the members' own records, and the series may have further members that aren't given here. A pair of members is compared in the methods that have both. The methods disagree on it if two put it in opposite orders, each by more than any stated margin, and it's otherwise too close to tell if one is within that margin. Signs are counted likewise. A percentage is null where the mean size is within the margin. Agreement between methods doesn't show that they're right.", "quantities": [{"quantity": "the relaxation volume with the Fermi level tied to the conduction band's edge, in Å³", "methods_and_checks": ["Plane-wave PAW DFT, from supercells' stresses, with each method on its own lattice. Against measurements, and as a share of their mean size, HSE06 missed the volumes of 12 dopants in Si, Ge, GaAs and diamond by 20% on average, the pressure shifts of 16 levels in Si, Ge, GaAs and InP by 19%, and the traceless dipoles of 6 defects in Si and diamond by 26%, with every clear sign right. Most of those levels' shifts are largely the band's own. No other host was checked, and so no oxide or nitride."], "members": [{"member": "3C-SiC", "HSE06": 0.8, "DD-r²SCAN": 1.0, "r²SCAN": 0.5}, {"member": "4H-SiC", "HSE06": 1.7, "DD-r²SCAN": 1.9, "r²SCAN": 1.5}, {"member": "silicon", "HSE06": 3.4, "DD-r²SCAN": 2.1, "r²SCAN": 0.2}], "agreement": {"margin": 0.7, "all methods": {"on_each_member's_sign": {"agree": 1, "disagree": 0, "too_close_to_tell": 2}, "on_each_pair's_order": {"agree": 1, "disagree": 1, "too_close_to_tell": 1}}, "DD-r²SCAN against HSE06": {"on_each_member's_sign": {"agree": 3, "disagree": 0}, "on_each_pair's_order": {"agree": 2, "disagree": 0, "too_close_to_tell": 1}, "mean_difference": -0.3, "mean_absolute_difference_as_percent_of_the_mean_size": 28.8, "mean_absolute_difference_in_changes_between_members_as_percent_of_their_mean_size": 57.7}, "r²SCAN against HSE06": {"on_each_member's_sign": {"agree": 1, "disagree": 0, "too_close_to_tell": 2}, "on_each_pair's_order": {"agree": 1, "disagree": 1, "too_close_to_tell": 1}, "mean_difference": -1.23, "mean_absolute_difference_as_percent_of_the_mean_size": 62.7, "mean_absolute_difference_in_changes_between_members_as_percent_of_their_mean_size": 115.4}}}]}